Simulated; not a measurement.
{"series": "The size of Ga on a site of As in crystals with a gap, at the charge 0", "what_changes": "the host", "about": "These values are gathered from the members' own records, and the series may have further members that aren't given here. A pair of members is compared in the methods that have both. The methods disagree on it if two put it in opposite orders, each by more than any stated margin, and it's otherwise too close to tell if one is within that margin. Signs are counted likewise. A percentage is null where the mean size is within the margin. Agreement between methods doesn't show that they're right.", "quantities": [{"quantity": "the relaxation volume, in Å³", "methods_and_checks": ["Plane-wave PAW DFT, from supercells' stresses, with each method on its own lattice. Against measurements, and as a share of their mean size, HSE06 missed the volumes of 12 dopants in Si, Ge, GaAs and diamond by 20% on average, the pressure shifts of 16 levels in Si, Ge, GaAs and InP by 19%, and the traceless dipoles of 6 defects in Si and diamond by 26%, with every clear sign right. Most of those levels' shifts are largely the band's own. No other host was checked, and so no oxide or nitride."], "members": [{"member": "In0.5Ga0.5As ordered in (001) planes", "HSE06": 1.8, "DD-r²SCAN": 1.2, "r²SCAN": 1.2}, {"member": "zinc-blende GaAs", "HSE06": 9.0, "DD-r²SCAN": 7.1, "r²SCAN": 5.5}], "agreement": {"margin": 0.7, "all methods": {"on_each_member's_sign": {"agree": 2, "disagree": 0}, "on_each_pair's_order": {"agree": 1, "disagree": 0}}, "DD-r²SCAN against HSE06": {"on_each_member's_sign": {"agree": 2, "disagree": 0}, "on_each_pair's_order": {"agree": 1, "disagree": 0}, "mean_difference": -1.25, "mean_absolute_difference_as_percent_of_the_mean_size": 23.1, "mean_absolute_difference_in_changes_between_members_as_percent_of_their_mean_size": 18.1}, "r²SCAN against HSE06": {"on_each_member's_sign": {"agree": 2, "disagree": 0}, "on_each_pair's_order": {"agree": 1, "disagree": 0}, "mean_difference": -2.05, "mean_absolute_difference_as_percent_of_the_mean_size": 38.0, "mean_absolute_difference_in_changes_between_members_as_percent_of_their_mean_size": 40.3}}}]}